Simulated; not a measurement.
{"material": "P3₁21 BaZnO₂(10-10) on Pbam Ca₂SnO₄(010)", "family": "junctions of semiconductors and insulators", "design": {"substrate": "Ca2SnO4", "film": "BaZnO2", "fit": 1}, "method": "One abrupt interface between two stoichiometric slabs in vacuum, at 0 K, with the film strained to the substrate. Indices are on the axes of each space group's standard setting. Each crystal was relaxed beforehand in r²SCAN+rVV10 in VASP. The learned potential PET-MAD ranked its faces and endings, and with D3 chose the arrangement, and but for magnetic metals and some other magnets set the film's thinning and inner displacements and each slab's far face, which DFT holds as they are. r²SCAN+rVV10 in our DFT code (PAW, 480 eV, dipole correction) relaxed up to 6 Å on each side of the interface, and the same atoms of each slab alone, for up to three pairs of endings. The values are those of the pair with the highest work of separation less the cost of its two cuts, which is the potential's less what the bare slabs gain in DFT. Band edges are those of the unstrained bulk crystals in HSE06, plus any spin–orbit shift from r²SCAN in VASP, lined up by the atoms' potentials in each slab's middle, and followed to the interface along any field there.", "check_against_measurements": {"summary": "The valence offsets were compared with published measurements on 103 pairs, whatever face was measured, and the conduction offsets on 40, many of them derived from measured gaps. They were 0.91 and 0.93 eV off (root mean square). Half of the valence offsets were within 0.38 eV, but 19 missed by over 1 eV, and the worst by 3.9 eV. Sorted afterwards, those with a face that is said to be made neutral by a partly filled plane, or with a warning of a field, did no better than predicting no change, and those with a gap of over 6 eV were about 1.2 eV off. The work and the dipole are unchecked. About a fifth of the library was added after this comparison: most of its magnets, ordered alloys and semimetals, every crystal of over 24 atoms, and those with Pr, Nd or a noble gas.", "properties": {"valence offset": {"bar": "missed, with a mean error in a change of 0.92 eV, against a bar of 0.35 and 1.76 for predicting no change", "least_change_taken_as_resolved": "0.95 eV"}, "conduction offset": {"bar": "missed, with a mean error in a change of 0.70 eV, against a bar of 0.35 and 1.42 for predicting no change", "least_change_taken_as_resolved": "0.95 eV"}}}, "warnings": ["Nothing tests how far the two crystals would react in time, or whether this interface could be grown. Other faces, endings or oxygen contents can give very different values."], "caution": "Some of these results are doubtful; see the notes after them.", "substrate": {"formula": "Ca2SnO4", "space_group": "Pbam", "lattice_lengths_A": [5.748, 9.68, 3.268], "face": "(010)", "cells_in_the_ending": 1, "outer_planes_before_relaxing": "O, Sn at 0.5 Å, O at 1.0 Å, CaO at 2.3 Å", "on_the_relaxed_bare_face": "each element's outermost atom lies at a depth of 0.0 Å for O, 0.6 Å for Sn and 2.2 Å for Ca", "hse06_gap_eV": 4.47, "r2scan_rvv10_gap_without_spin_orbit_coupling_eV": 3.46, "spin_orbit_coupling_included": true, "bare_ionisation_energy_eV": 7.91, "bare_electron_affinity_eV": 3.43}, "film": {"formula": "BaZnO2", "space_group": "P3_121", "lattice_lengths_A": [5.863, 5.863, 6.701], "face": "(10-10)", "cells_in_the_ending": 1, "outer_planes_before_relaxing": "O, BaZn at 0.6 Å, O at 1.3 Å, BaO at 2.3 Å", "on_the_relaxed_bare_face": "each element's outermost atom lies at a depth of 0.0 Å for O, 0.3 Å for Ba and 0.6 Å for Zn", "note": "The lattice lengths are the unstrained crystal's, and the bare levels the strained film's.", "hse06_gap_eV": 3.98, "r2scan_rvv10_gap_without_spin_orbit_coupling_eV": 2.82, "spin_orbit_coupling_included": true, "bare_ionisation_energy_eV": 5.33, "bare_electron_affinity_eV": 1.35}, "fit": "1 cell of BaZnO₂(10-10) on 2 of Ca₂SnO₄(010), with [1-210] along [100], in 37.6 Å² and 104 atoms; the film is strained by −2.0% and −2.5% in the plane and +2.6% along its normal", "values": {"valence_offset_eV": 0.98, "conduction_offset_eV": 0.48, "work_of_separation_J_per_m2": 2.34, "shortest_distance_across_A": 2.0, "interface_dipole_eV": -1.59, "alignment": "staggered (type II), with the lower conduction edge in Ca₂SnO₄ and the higher valence edge in BaZnO₂"}, "standard_errors": {}, "definitions": {"valence_offset_eV": "The film's valence edge less the substrate's.", "conduction_offset_eV": "The film's conduction edge less the substrate's.", "work_of_separation_J_per_m2": "The energy to part the interface into two relaxed slabs, with the film still strained.", "shortest_distance_across_A": "The shortest distance between an atom of the substrate and one of the film.", "interface_dipole_eV": "How far joining raises the film's levels against the substrate's, from where a common vacuum level puts them."}, "search": ["the learned potential PET-MAD, with D3's dispersion, relaxed 126 placings of 9 pairs of endings, and has a work of separation of 2.33 J/m² for this one", "Ca₂SnO₄ ends, before relaxing and in one cell of its face, in O, Sn at 0.5 Å, O at 1.0 Å, CaO at 2.3 Å", "BaZnO₂ ends, before relaxing and in one cell of its face, in O, BaZn at 0.6 Å, O at 1.3 Å, BaO at 2.3 Å", "BaZnO₂ is chiral, and the search may have laid it in either hand"], "other_endings": ["in the same DFT with Ca₂SnO₄ ending in CaO, O at 1.4 Å, Sn at 1.9 Å, O at 2.3 Å, which ranks 0.27 J/m² behind: valence offset +0.74 eV, conduction offset +0.25 eV, dipole +0.07 eV and work of separation 2.07 J/m², with a bare ionisation energy of 6.01 eV for Ca₂SnO₄ and Zn–O nearest across (its joined cell's furthest atom, of O, moved 0.33 Å)", "in the same DFT with Ca₂SnO₄ ending in CaO, CaO at 1.3 Å, O at 2.6 Å, which ranks 0.35 J/m² behind: valence offset +0.87 eV, conduction offset +0.38 eV, dipole +0.16 eV and work of separation 1.99 J/m², with a bare ionisation energy of 6.05 eV for Ca₂SnO₄ and Zn–O nearest across (its joined cell's furthest atom, of Ba, moved 0.39 Å)"], "bonding": "shortest distance across 2.00 Å (O–Sn, the film's atom first); contacts within 1.17 times their covalent radii and 0.7 Å of both atoms' shortest: O–Sn 5.3 per nm² at 2.00–2.05 Å, Zn–O 5.3 per nm² at 2.04–2.16 Å, Ba–O 5.3 per nm² at 2.49–2.94 Å", "structure": {"cell_A": [[0.0, 5.748, 0.0], [-6.536, 0.0, 0.0], [0.0, 0.0, 51.84]], "symbols": "Ca O O Ca O Sn O Ca O O Ca O Sn O Ca O O Ca O Sn O Ca O O Ca O Sn O Ca O O Ca O Sn O Ca O O Ca O Sn O Ca O O Ca O Sn O Ca O O Ca O Sn O O Ba Zn O O Zn Ba O O Ba Zn O O Ba Zn O O Zn Ba O O Ba Zn O O Ba Zn O O Zn Ba O O Ba Zn O O Ba Zn O O Zn Ba O O Ba Zn O", "substrate_atoms": 56, "positions_from_the_learned_potential_A": [[-3.27, 2.17, 6.79], [-1.63, 0.71, 6.79], [-1.63, 3.59, 7.77], [-3.27, 5.29, 7.92], [-3.27, 1.56, 9.24], [-1.63, 2.86, 9.68], [-3.27, 4.16, 10.15], [-3.27, 0.4, 11.43], [-1.63, 2.09, 11.54], [-1.63, 4.96, 12.64], [-3.27, 3.28, 12.75], [-3.27, 1.31, 14.04], [-1.63, 0.0, 14.51], [-3.27, 4.44, 14.99], [-3.27, 2.47, 16.27], [-1.63, 0.79, 16.38], [-1.63, 3.66, 17.48], [-3.27, 5.35, 17.59], [-3.27, 1.57, 18.88], [-1.63, 2.87, 19.35], [-3.27, 4.18, 19.81], [-3.28, 0.4, 21.04], [-1.65, 2.1, 21.23], [-1.7, 5.04, 22.27], [-3.27, 3.29, 22.44], [-3.39, 1.34, 23.88], [-1.6, 0.07, 24.13], [-3.16, 4.36, 24.69], [-6.54, 2.17, 6.79], [-4.9, 0.71, 6.79], [-4.9, 3.59, 7.77], [-6.54, 5.29, 7.92], [-0.0, 1.56, 9.24], [-4.9, 2.86, 9.68], [-6.54, 4.16, 10.15], [0.0, 0.4, 11.43], [-4.9, 2.09, 11.54], [-4.9, 4.96, 12.64], [0.0, 3.28, 12.75], [0.0, 1.31, 14.04], [-4.9, 0.0, 14.51], [0.0, 4.44, 14.99], [0.0, 2.47, 16.27], [-4.9, 0.79, 16.38], [-4.9, 3.66, 17.48], [0.0, 5.35, 17.59], [0.0, 1.57, 18.88], [-4.9, 2.87, 19.35], [-6.53, 4.18, 19.85], [-6.52, 0.43, 21.13], [-4.88, 2.1, 21.22], [-4.84, 4.95, 22.35], [-0.0, 3.3, 22.38], [-6.44, 1.27, 23.59], [-4.93, 5.69, 24.25], [-0.09, 4.43, 24.45], [-4.63, 2.72, 44.96], [-5.21, 5.39, 45.05], [-1.77, 5.48, 44.08], [-0.88, 3.98, 44.52], [-0.51, 1.05, 43.54], [-6.09, 2.72, 43.74], [-2.87, 2.58, 43.29], [-3.39, 5.68, 43.16], [-5.37, 3.57, 42.05], [-0.58, 5.37, 41.33], [-3.98, 4.89, 41.48], [-2.55, 3.7, 40.77], [-4.71, 5.73, 39.88], [-5.0, 2.61, 39.65], [-1.74, 2.8, 39.28], [-0.93, 1.09, 39.28], [-0.4, 3.98, 38.4], [-6.09, 5.68, 38.4], [-2.82, 5.48, 38.02], [-3.11, 2.85, 37.79], [-5.3, 0.77, 36.88], [-0.66, 2.54, 36.24], [-3.92, 2.09, 36.23], [-2.54, 0.76, 35.6], [-4.71, 2.86, 34.67], [-5.0, 5.49, 34.44], [-1.74, 5.68, 34.07], [-0.93, 3.97, 34.07], [-0.4, 1.1, 33.19], [-6.09, 2.81, 33.19], [-2.82, 2.61, 32.81], [-3.11, 5.73, 32.58], [-5.3, 3.64, 31.67], [-0.66, 5.42, 31.03], [-3.92, 4.96, 31.02], [-2.56, 3.59, 30.38], [-4.74, 5.71, 29.47], [-5.05, 2.56, 29.42], [-1.84, 2.76, 28.76], [-0.8, 1.14, 28.86], [-0.45, 3.98, 28.1], [-6.1, 5.65, 27.93], [-2.82, 5.48, 27.6], [-3.38, 2.79, 27.43], [-5.06, 0.24, 26.28], [-6.03, 2.69, 26.13], [-2.86, 2.56, 25.59], [-1.55, 1.13, 25.83]], "relaxed_positions_A": [[-3.27, 2.17, 6.79], [-1.63, 0.71, 6.79], [-1.63, 3.59, 7.77], [-3.27, 5.29, 7.92], [-3.27, 1.56, 9.24], [-1.63, 2.86, 9.68], [-3.27, 4.16, 10.15], [-3.27, 0.4, 11.43], [-1.63, 2.09, 11.54], [-1.63, 4.96, 12.64], [-3.27, 3.28, 12.75], [-3.27, 1.31, 14.04], [-1.63, 0.0, 14.51], [-3.27, 4.44, 14.99], [-3.27, 2.47, 16.27], [-1.63, 0.79, 16.38], [-1.63, 3.66, 17.48], [-3.27, 5.35, 17.59], [-3.27, 1.57, 18.88], [-1.63, 2.87, 19.35], [-3.27, 4.18, 19.81], [-3.28, 0.39, 21.06], [-1.65, 2.09, 21.23], [-1.69, 5.03, 22.28], [-3.27, 3.28, 22.44], [-3.4, 1.34, 23.88], [-1.6, 0.07, 24.14], [-3.16, 4.36, 24.69], [-6.54, 2.17, 6.79], [-4.9, 0.71, 6.79], [-4.9, 3.59, 7.77], [-6.54, 5.29, 7.92], [-0.0, 1.56, 9.24], [-4.9, 2.86, 9.68], [-6.54, 4.16, 10.15], [0.0, 0.4, 11.43], [-4.9, 2.09, 11.54], [-4.9, 4.96, 12.64], [0.0, 3.28, 12.75], [0.0, 1.31, 14.04], [-4.9, 0.0, 14.51], [0.0, 4.44, 14.99], [0.0, 2.47, 16.27], [-4.9, 0.79, 16.38], [-4.9, 3.66, 17.48], [0.0, 5.35, 17.59], [0.0, 1.57, 18.88], [-4.9, 2.87, 19.35], [-6.53, 4.18, 19.85], [-6.52, 0.42, 21.15], [-4.88, 2.1, 21.21], [-4.84, 4.95, 22.36], [-0.0, 3.29, 22.39], [-6.44, 1.26, 23.6], [-4.94, 5.69, 24.26], [-0.09, 4.43, 24.46], [-4.62, 2.73, 44.97], [-5.21, 5.39, 45.06], [-1.77, 5.49, 44.09], [-0.87, 3.98, 44.53], [-0.51, 1.06, 43.55], [-6.08, 2.73, 43.75], [-2.87, 2.59, 43.3], [-3.39, 5.69, 43.17], [-5.37, 3.57, 42.06], [-0.58, 5.37, 41.34], [-3.98, 4.9, 41.49], [-2.55, 3.71, 40.78], [-4.71, 5.74, 39.89], [-5.0, 2.62, 39.66], [-1.74, 2.81, 39.29], [-0.92, 1.1, 39.29], [-0.4, 3.98, 38.41], [-6.09, 5.69, 38.41], [-2.82, 5.49, 38.03], [-3.1, 2.86, 37.8], [-5.3, 0.77, 36.89], [-0.66, 2.55, 36.25], [-3.92, 2.1, 36.24], [-2.54, 0.77, 35.61], [-4.71, 2.86, 34.68], [-5.0, 5.49, 34.45], [-1.74, 5.68, 34.08], [-0.92, 3.97, 34.08], [-0.4, 1.11, 33.2], [-6.09, 2.82, 33.2], [-2.82, 2.61, 32.82], [-3.1, 5.73, 32.59], [-5.3, 3.65, 31.68], [-0.66, 5.42, 31.04], [-3.92, 4.97, 31.03], [-2.55, 3.61, 30.39], [-4.75, 5.72, 29.48], [-5.05, 2.56, 29.44], [-1.84, 2.76, 28.77], [-0.8, 1.14, 28.87], [-0.44, 3.98, 28.11], [-6.1, 5.65, 27.94], [-2.82, 5.48, 27.62], [-3.39, 2.8, 27.44], [-5.06, 0.25, 26.28], [-6.04, 2.69, 26.14], [-2.86, 2.55, 25.59], [-1.56, 1.13, 25.83]], "largest_force_eV_per_A": 0.056}, "notes_on_the_results": {"warnings": ["The joined cell has rearranged, moving an atom of O in BaZnO₂ by 1.2 Å, and another search could end elsewhere.", "The crystals have begun to react or mix, and the values include that. These atoms have lost at least half of their shortest bonds to their own crystal, and are bonded to the other: 1 O of BaZnO₂ (from Zn to Sn)."]}, "run_times": ["structure search with the learned potential PET-MAD and D3 (104 atoms): 338 s on 16 vCPUs (AMD EPYC).", "r²SCAN+rVV10 potentials and edges of a bulk crystal in our DFT code, 2 runs (12 to 14 atoms): 10 to 17 s each on 16 vCPUs (Intel Xeon).", "HSE06 band edges of a bulk crystal in our DFT code, 2 runs (12 to 14 atoms): 13 s each on 16 vCPUs (AMD EPYC).", "r²SCAN+rVV10 relaxation of a slab in our DFT code, 7 runs (48 to 104 atoms): 67 to 710 s each on 16 vCPUs (AMD EPYC, Intel Xeon).", "r²SCAN+rVV10 single point of a slab in our DFT code, 7 runs (48 to 104 atoms): 34 to 253 s each on 16 vCPUs (AMD EPYC, Intel Xeon)."]}